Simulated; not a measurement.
{"formula": "La2Rh3IrSi4", "space_group": "P-4m2", "property": "Bader charges", "method": {"name": "r²SCAN, with Bader's analysis of the density", "program": "our DFT code", "known_error": "In our tests on over 100 crystals, our DFT code's and VASP's mean charges of an element differed by 0.01 e in the median, and by about 0.3 e at most, in perchlorates, where our DFT code's match a calculation with all the electrons."}, "notes": ["Sites are numbered by element in the order of the structure's list, and are given only where an element's atoms differ by 0.05 e or more.", "A Bader charge is not an oxidation state: in a salt it's usually smaller, and in an alloy it also counts how the atoms share the space.", "Our own script averages the atoms' charges, and gives any maximum of the density on a bond between two like atoms of a non-metal or metalloid to those atoms.", "Electrons between the atoms, as in an electride, count as an atom's unless the density has a maximum there.", "The values leave out spin–orbit coupling."], "structure": {"cell": {"a": 4.122, "c": 10.381}, "sites": [["La", "2g", 0, 0.5, 0.2502], ["Rh", "1a", 0, 0, 0], ["Rh", "1b", 0.5, 0.5, 0], ["Rh", "1c", 0.5, 0.5, 0.5], ["Ir", "1d", 0, 0, 0.5], ["Si", "2g", 0, 0.5, 0.62], ["Si", "2g", 0, 0.5, 0.8807]], "relaxed_in": "r²SCAN", "starting_structure": "a guess, made by putting other elements into another crystal's structure, and relaxing or resizing it with learned potentials"}, "values": {"mean_charges_e": {"La": 1.57, "Rh": -0.93, "Ir": -1.58, "Si": 0.31}, "charges_of_unlike_sites_e": {"Rh1": -0.96, "Rh2": -0.96, "Rh3": -0.87, "Si1": 0.43, "Si2": 0.19}, "mean_basin_volumes_Å3": {"La": 20.2, "Rh": 18.8, "Ir": 22.1, "Si": 14.4}}, "ground_state": {"method": "r²SCAN", "program": "our DFT code", "energy_above_hull_meV_per_atom": 0, "magnetic_order": "none"}, "run_times": {"this_property": ["Our DFT code, r²SCAN single point with Bader charges (10 atoms, 486 k-points): 62 s on 4 vCPUs (AMD EPYC)."]}}